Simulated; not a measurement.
{"material": "Pm-3m Ti₃InN(100) on P4/nmm SnO(001)", "family": "metals on semiconductors and insulators", "design": {"substrate": "SnO", "film": "Ti3InN", "fit": 1}, "method": "One abrupt interface between two stoichiometric slabs in vacuum, at 0 K, with the film strained to the substrate. Indices are on the axes of each space group's standard setting. Each crystal was relaxed beforehand in r²SCAN+rVV10 in VASP. The learned potential PET-MAD ranked its faces and endings, and with D3 chose the arrangement, and but for magnetic metals and some other magnets set the film's thinning and inner displacements and each slab's far face, which DFT holds as they are. r²SCAN+rVV10 in our DFT code (PAW, 480 eV, dipole correction) relaxed up to 6 Å on each side of the interface, and the same atoms of each slab alone, for up to three pairs of endings. The values are those of the pair with the highest work of separation less the cost of its two cuts, which is the potential's less what the bare slabs gain in DFT. Band edges are those of the unstrained bulk crystals in HSE06, plus any spin–orbit shift from r²SCAN in VASP, lined up by the atoms' potentials in each slab's middle, and followed to the interface along any field there.", "check_against_measurements": {"summary": "The barriers were compared with published measurements on 249 pairs, whatever face was measured and with a pair's two barriers related by its measured gap, and were 0.45 eV off for electrons and 0.53 for holes (root mean square), with the largest misses on wide gaps. Their differences between two substrates under one metal beat predicting none, though for electrons only narrowly without the gaps of over 5 eV, but those between two metals on one substrate didn't: they were 0.44 eV off against 0.38, though 70% of those measured at 0.2 eV or more had the right sign. The works were compared with those of 62 pairs, mostly from liquid drops on ceramics or glass and then raised by 28% (the median by which the solid metals' calculated surface energies exceed their liquids' measured surface tensions), and were 0.76 J/m² too high on average, most of all on nitrides, SiC and diamond, and their differences were worse than predicting none (1.04 against 0.54 J/m²). The dipole is unchecked. Where two metals' barriers were calculated to differ by 0.65 eV or more, the measured difference was typically a third of that, so a ranking of metals is the calculation's, and may not hold in real contacts. The 25 electron barriers that were calculated at 0.6 eV or less, with 1.5 eV or more for holes, were 0.5 eV too low on average. About a fifth of the library was added after this comparison: most of its magnets, ordered alloys and semimetals, every crystal of over 24 atoms, and those with Pr, Nd or a noble gas. Eleven electron barriers with those metals, seven of them Cr's, were then 0.77 eV off, or 0.43 without Cr on BN, which was 2.2 eV too low. Three more were stopped unfinished.", "properties": {"electron barrier": {"bar": "missed, with an error in a change of substrate of 0.63 eV, against a bar of 0.40 and 1.31 for predicting no change", "least_change_taken_as_resolved": "0.65 eV"}, "hole barrier": {"bar": "missed, with an error in a change of substrate of 0.80 eV, against a bar of 0.40 and 1.71 for predicting no change", "least_change_taken_as_resolved": "0.8 eV"}}, "failed": {"a barrier's change between two metals on one substrate": "an error of 0.44 eV, against a bar of 0.40 and 0.38 for predicting no change", "work of separation": "an error in a change of 1.04 J/m², against a bar of 0.45 and 0.54 for predicting no change"}}, "known_limit": "Against measurements of liquid metals on crystals with a gap, this method's works of separation did worse than predicting no change. They are those of ideal, clean faces, and can be many times the measured ones, above all on diamond, SiC and nitrides.", "warnings": ["Nothing tests how far the two crystals would react in time, or whether this interface could be grown. Other faces, endings or oxygen contents can give very different values."], "caution": "Some of these results are doubtful; see the notes after them.", "substrate": {"formula": "SnO", "space_group": "P4/nmm", "lattice_lengths_A": [3.797, 3.797, 4.771], "face": "(001)", "cells_in_the_ending": 1, "outer_planes_before_relaxing": "Sn, O₂ at 1.2 Å, Sn at 2.3 Å", "on_the_relaxed_bare_face": "each element's outermost atom lies at a depth of 0.0 Å for Sn and 1.2 Å for O", "hse06_gap_eV": 0.24, "r2scan_rvv10_gap_without_spin_orbit_coupling_eV": -0.01, "spin_orbit_coupling_included": true, "bare_ionisation_energy_eV": 4.37, "bare_electron_affinity_eV": 4.13}, "film": {"formula": "Ti3InN", "space_group": "Pm-3m", "lattice_lengths_A": [4.179, 4.179, 4.179], "face": "(100)", "cells_in_the_ending": 1, "outer_planes_before_relaxing": "TiIn, Ti₂N at 2.1 Å", "on_the_relaxed_bare_face": "each element's outermost atom lies at a depth of 0.0 Å for In, 0.1 Å for Ti and 2.1 Å for N", "note": "The lattice lengths are the unstrained crystal's, and the bare levels the strained film's.", "bare_work_function_eV": 4.24}, "fit": "4 cells of Ti₃InN(100) on 5 of SnO(001), with [001] along [120], in 72.1 Å² and 160 atoms; the film is strained by +1.6% and +1.6% in the plane and −1.7% along its normal", "values": {"electron_barrier_eV": -0.25, "hole_barrier_eV": 0.5, "work_of_separation_J_per_m2": 0.98, "shortest_distance_across_A": 2.87, "interface_dipole_eV": 0.37}, "standard_errors": {"electron_barrier_eV": 0.25, "hole_barrier_eV": 0.25, "interface_dipole_eV": 0.25}, "definitions": {"electron_barrier_eV": "The substrate's conduction edge less the Fermi level.", "hole_barrier_eV": "The Fermi level less the substrate's valence edge.", "work_of_separation_J_per_m2": "The energy to part the interface into two relaxed slabs, with the film still strained.", "shortest_distance_across_A": "The shortest distance between an atom of the substrate and one of the film.", "interface_dipole_eV": "How far joining raises the film's levels against the substrate's, from where a common vacuum level puts them.", "standard_errors": "Rough allowances for tied endings, a field in a slab, charge in r²SCAN's bands or a semimetal's gap on the k-mesh. They aren't statistical, and leave out the method's own error."}, "search": ["the learned potential PET-MAD, with D3's dispersion, relaxed 32 placings of 2 pairs of endings, and has a work of separation of 0.92 J/m² for this one", "SnO ends, before relaxing and in one cell of its face, in Sn, O₂ at 1.2 Å, Sn at 2.3 Å", "Ti₃InN ends, before relaxing and in one cell of its face, in TiIn, Ti₂N at 2.1 Å"], "other_endings": ["in the same DFT with Ti₃InN ending in Ti₂N, TiIn at 2.1 Å, which ranks 0.03 J/m² behind: electron barrier 0.14 eV, hole barrier 0.10 eV, dipole −0.54 eV and work of separation 0.99 J/m², with a bare work function of 3.72 eV for Ti₃InN and Ti–Sn nearest across (its joined cell's furthest atom, of Sn, moved 0.63 Å; less sure, for charge in r²SCAN's own bands)"], "bonding": "shortest distance across 2.87 Å (In–Sn, the film's atom first); contacts within 1.17 times their covalent radii and 0.7 Å of both atoms' shortest: In–Sn 1.4 per nm² at 2.87 Å, Ti–Sn 5.5 per nm² at 2.87–2.88 Å", "structure": {"cell_A": [[3.797, 7.594, 0.0], [-7.594, 3.797, 0.0], [0.0, 0.0, 48.0]], "symbols": "Sn O O Sn Sn O O Sn Sn O O Sn Sn O O Sn Sn O O Sn Sn O O Sn Sn O O Sn Sn O O Sn Sn O O Sn Sn O O Sn Sn O O Sn Sn O O Sn Sn O O Sn Sn O O Sn Sn O O Sn Sn O O Sn Sn O O Sn Sn O O Sn Sn O O Sn Sn O O Sn Sn O O Sn Sn O O Sn Sn O O Sn Sn O O Sn Sn O O Sn Ti Ti N Ti In Ti Ti N Ti In Ti Ti N Ti In Ti Ti N Ti In Ti Ti N Ti In Ti Ti N Ti In Ti Ti N Ti In Ti Ti N Ti In Ti Ti N Ti In Ti Ti N Ti In Ti Ti N Ti In Ti Ti N Ti In", "substrate_atoms": 100, "positions_from_the_learned_potential_A": [[-3.8, 5.7, 6.67], [-3.8, 3.8, 7.83], [-1.9, 5.7, 7.83], [-1.9, 3.8, 8.98], [-3.8, 5.7, 11.57], [-3.8, 3.8, 12.72], [-1.9, 5.7, 12.72], [-1.9, 3.8, 13.87], [-3.8, 5.7, 16.34], [-3.8, 3.8, 17.49], [-1.9, 5.7, 17.49], [-1.9, 3.8, 18.65], [-3.8, 5.7, 21.11], [-3.8, 3.8, 22.26], [-1.9, 5.7, 22.26], [-1.9, 3.8, 23.42], [-3.9, 5.73, 26.05], [-3.81, 3.73, 27.11], [-1.96, 5.71, 27.11], [-1.9, 3.79, 28.12], [-3.8, 9.5, 6.67], [-3.8, 7.6, 7.83], [-1.9, 9.5, 7.83], [-1.9, 7.6, 8.98], [-3.8, 9.49, 11.57], [-3.8, 7.59, 12.72], [-1.9, 9.49, 12.72], [-1.9, 7.59, 13.87], [-3.8, 9.49, 16.34], [-3.8, 7.59, 17.49], [-1.9, 9.49, 17.49], [-1.9, 7.59, 18.65], [-3.8, 9.49, 21.11], [-3.8, 7.59, 22.26], [-1.9, 9.49, 22.26], [-1.9, 7.59, 23.42], [-3.79, 9.49, 26.07], [-3.94, 7.61, 27.23], [-1.92, 9.34, 27.25], [-1.98, 7.53, 28.38], [-0.0, 1.9, 6.67], [-0.01, 0.0, 7.83], [-5.7, 5.7, 7.83], [-5.7, 3.8, 8.98], [-0.0, 1.9, 11.57], [0.0, 0.0, 12.72], [-5.7, 5.7, 12.72], [-5.7, 3.8, 13.87], [-0.0, 1.9, 16.34], [0.0, 0.0, 17.49], [-5.7, 5.7, 17.49], [-5.7, 3.8, 18.65], [-0.0, 1.9, 21.11], [0.0, 0.0, 22.26], [-5.7, 5.7, 22.26], [-5.7, 3.8, 23.42], [0.11, 1.85, 26.05], [-7.44, 3.77, 27.24], [-5.69, 5.69, 27.4], [-5.63, 3.71, 28.38], [-0.0, 5.7, 6.67], [-0.01, 3.8, 7.83], [1.89, 5.7, 7.83], [1.89, 3.8, 8.98], [-0.0, 5.7, 11.57], [-0.0, 3.8, 12.72], [1.9, 5.7, 12.72], [1.9, 3.8, 13.87], [-0.0, 5.7, 16.34], [-0.0, 3.8, 17.49], [1.9, 5.7, 17.49], [1.9, 3.8, 18.65], [-0.0, 5.7, 21.11], [-0.0, 3.8, 22.26], [1.9, 5.7, 22.26], [1.9, 3.8, 23.42], [0.05, 5.8, 26.05], [0.02, 3.85, 27.12], [1.93, 5.84, 27.23], [1.85, 3.88, 28.38], [-3.8, 1.9, 6.67], [-0.01, 7.6, 7.83], [-1.9, 1.9, 7.83], [1.89, 7.6, 8.98], [-0.0, 9.49, 11.57], [-0.0, 7.59, 12.72], [-1.9, 1.9, 12.72], [1.9, 7.59, 13.87], [-0.0, 9.49, 16.34], [-0.0, 7.59, 17.49], [-1.9, 1.9, 17.49], [1.9, 7.59, 18.65], [-0.0, 9.49, 21.11], [-0.0, 7.59, 22.26], [-1.9, 1.9, 22.26], [1.9, 7.59, 23.42], [-0.04, 9.38, 26.05], [0.0, 7.59, 27.4], [-1.84, 1.87, 27.11], [1.98, 7.65, 28.38], [-2.83, 1.91, 41.09], [1.91, 6.65, 41.09], [-0.93, 0.96, 41.33], [-0.93, 0.96, 39.15], [0.02, 7.61, 39.14], [-2.84, 1.91, 37.11], [1.92, 6.66, 37.11], [-0.93, 0.96, 37.09], [-0.94, 0.97, 35.07], [0.02, 7.61, 35.06], [-2.84, 1.92, 32.96], [1.92, 6.64, 33.02], [-0.96, 0.96, 33.05], [-0.98, 0.81, 31.04], [0.01, 7.61, 31.0], [-0.93, 5.7, 41.09], [0.01, 2.85, 41.09], [0.97, 4.75, 41.33], [0.97, 4.76, 39.15], [-1.88, 3.81, 39.14], [-0.94, 5.71, 37.11], [0.02, 2.86, 37.11], [0.97, 4.76, 37.09], [0.96, 4.76, 35.07], [-1.88, 3.81, 35.05], [-0.93, 5.7, 32.96], [0.01, 2.85, 32.97], [0.96, 4.74, 33.05], [1.12, 4.72, 31.04], [-1.88, 3.81, 30.93], [-6.63, 3.81, 41.09], [-1.88, 8.55, 41.09], [-4.73, 2.85, 41.33], [-4.73, 2.86, 39.15], [-3.78, 9.51, 39.14], [-6.63, 3.81, 37.11], [-1.88, 8.56, 37.11], [-4.73, 2.86, 37.09], [-4.72, 2.86, 35.07], [-3.78, 9.51, 35.08], [-6.65, 3.81, 33.02], [-1.89, 8.57, 33.03], [-4.73, 2.88, 33.05], [-4.87, 2.9, 31.04], [-3.78, 9.5, 30.91], [-4.73, 7.6, 41.09], [-3.78, 4.75, 41.09], [-2.83, 6.65, 41.33], [-2.83, 6.66, 39.15], [-5.68, 5.71, 39.14], [-4.73, 7.6, 37.11], [-3.78, 4.76, 37.11], [-2.83, 6.66, 37.09], [-2.83, 6.65, 35.07], [-5.68, 5.71, 35.06], [-4.71, 7.61, 33.02], [-3.78, 4.76, 32.97], [-2.81, 6.65, 33.05], [-2.79, 6.8, 31.04], [-5.69, 5.71, 31.0]], "relaxed_positions_A": [[-3.8, 5.7, 6.67], [-3.8, 3.8, 7.83], [-1.9, 5.7, 7.83], [-1.9, 3.8, 8.98], [-3.8, 5.7, 11.57], [-3.8, 3.8, 12.72], [-1.9, 5.7, 12.72], [-1.9, 3.8, 13.87], [-3.8, 5.7, 16.34], [-3.8, 3.8, 17.49], [-1.9, 5.7, 17.49], [-1.9, 3.8, 18.65], [-3.8, 5.7, 21.11], [-3.8, 3.8, 22.26], [-1.9, 5.7, 22.26], [-1.9, 3.8, 23.42], [-3.9, 5.73, 25.97], [-3.81, 3.74, 27.02], [-1.95, 5.72, 27.03], [-1.9, 3.8, 28.08], [-3.8, 9.5, 6.67], [-3.8, 7.6, 7.83], [-1.9, 9.5, 7.83], [-1.9, 7.6, 8.98], [-3.8, 9.49, 11.57], [-3.8, 7.59, 12.72], [-1.9, 9.49, 12.72], [-1.9, 7.59, 13.87], [-3.8, 9.49, 16.34], [-3.8, 7.59, 17.49], [-1.9, 9.49, 17.49], [-1.9, 7.59, 18.65], [-3.8, 9.49, 21.11], [-3.8, 7.59, 22.26], [-1.9, 9.49, 22.26], [-1.9, 7.59, 23.42], [-3.79, 9.49, 25.95], [-3.95, 7.62, 27.11], [-1.92, 9.34, 27.11], [-1.99, 7.56, 28.31], [-0.0, 1.9, 6.67], [-0.01, 0.0, 7.83], [-5.7, 5.7, 7.83], [-5.7, 3.8, 8.98], [0.0, 1.9, 11.57], [0.0, 0.0, 12.72], [-5.7, 5.7, 12.72], [-5.7, 3.8, 13.87], [0.0, 1.9, 16.34], [0.0, 0.0, 17.49], [-5.7, 5.7, 17.49], [-5.7, 3.8, 18.65], [0.0, 1.9, 21.11], [0.0, 0.0, 22.26], [-5.7, 5.7, 22.26], [-5.7, 3.8, 23.42], [0.11, 1.87, 25.97], [-7.43, 3.77, 27.11], [-5.69, 5.7, 27.28], [-5.65, 3.7, 28.31], [-0.0, 5.7, 6.67], [-0.01, 3.8, 7.83], [1.89, 5.7, 7.83], [1.89, 3.8, 8.98], [0.0, 5.7, 11.57], [0.0, 3.8, 12.72], [1.9, 5.7, 12.72], [1.9, 3.8, 13.87], [0.0, 5.7, 16.34], [0.0, 3.8, 17.49], [1.9, 5.7, 17.49], [1.9, 3.8, 18.65], [0.0, 5.7, 21.11], [0.0, 3.8, 22.26], [1.9, 5.7, 22.26], [1.9, 3.8, 23.42], [0.03, 5.8, 25.97], [0.02, 3.86, 27.03], [1.93, 5.85, 27.11], [1.86, 3.89, 28.31], [-3.8, 1.9, 6.67], [-0.01, 7.6, 7.83], [-1.9, 1.9, 7.83], [1.89, 7.6, 8.98], [0.0, 9.49, 11.57], [0.0, 7.59, 12.72], [-1.9, 1.9, 12.72], [1.9, 7.59, 13.87], [0.0, 9.49, 16.34], [0.0, 7.59, 17.49], [-1.9, 1.9, 17.49], [1.9, 7.59, 18.65], [0.0, 9.49, 21.11], [0.0, 7.59, 22.26], [-1.9, 1.9, 22.26], [1.9, 7.59, 23.42], [-0.02, 9.39, 25.97], [0.0, 7.6, 27.28], [-1.84, 1.88, 27.03], [2.0, 7.64, 28.31], [-2.83, 1.9, 41.06], [1.91, 6.65, 41.06], [-0.94, 0.95, 41.3], [-0.94, 0.96, 39.12], [0.01, 7.6, 39.11], [-2.84, 1.91, 37.08], [1.91, 6.65, 37.08], [-0.94, 0.96, 37.06], [-0.94, 0.97, 35.03], [0.01, 7.6, 35.03], [-2.84, 1.92, 33.01], [1.91, 6.64, 33.01], [-0.95, 0.96, 32.98], [-1.02, 0.82, 30.97], [0.01, 7.6, 30.94], [-0.93, 5.7, 41.06], [0.01, 2.85, 41.06], [0.96, 4.75, 41.3], [0.96, 4.75, 39.12], [-1.89, 3.81, 39.11], [-0.94, 5.7, 37.08], [0.01, 2.86, 37.08], [0.96, 4.76, 37.06], [0.95, 4.75, 35.03], [-1.89, 3.8, 35.04], [-0.94, 5.69, 33.01], [-0.0, 2.85, 33.01], [0.96, 4.75, 32.98], [1.1, 4.68, 30.97], [-1.89, 3.8, 30.95], [-6.63, 3.8, 41.06], [-1.89, 8.55, 41.06], [-4.73, 2.85, 41.3], [-4.73, 2.86, 39.12], [-3.78, 9.5, 39.11], [-6.64, 3.8, 37.08], [-1.89, 8.55, 37.08], [-4.73, 2.86, 37.06], [-4.73, 2.86, 35.03], [-3.79, 9.5, 35.04], [-6.64, 3.81, 33.01], [-1.89, 8.56, 33.01], [-4.73, 2.86, 32.98], [-4.87, 2.93, 30.97], [-3.79, 9.5, 30.88], [-4.73, 7.6, 41.06], [-3.79, 4.75, 41.06], [-2.83, 6.65, 41.3], [-2.84, 6.65, 39.12], [-5.68, 5.71, 39.11], [-4.74, 7.6, 37.08], [-3.78, 4.76, 37.08], [-2.84, 6.65, 37.06], [-2.84, 6.64, 35.03], [-5.69, 5.7, 35.03], [-4.73, 7.6, 33.01], [-3.77, 4.76, 33.01], [-2.83, 6.65, 32.98], [-2.76, 6.79, 30.97], [-5.68, 5.7, 30.94]], "largest_force_eV_per_A": 0.053}, "notes_on_the_results": {"warnings": ["r²SCAN all but closes SnO's gap, so its edges are less sure.", "The Fermi level has reached r²SCAN's own conduction band, whose carriers hold it back, so the barriers are less sure. The edges are read just behind the relaxed atoms.", "A negative barrier's size isn't reliable, since the edges were corrected after the charge had settled, and the k-mesh misses the band's extremum. It means that there is little or no barrier, and that the other is about the gap."]}, "run_times": ["structure search with the learned potential PET-MAD and D3 (160 atoms): 438 s on 16 vCPUs (AMD EPYC).", "r²SCAN+rVV10 potentials and edges of a bulk crystal in our DFT code (4 atoms): 7 s on 16 vCPUs (Intel Xeon).", "HSE06 band edges of a bulk crystal in our DFT code (4 atoms): 8 s on 16 vCPUs (AMD EPYC).", "r²SCAN+rVV10 relaxation of a slab in our DFT code, 5 runs (60 to 160 atoms): 58 to 1,118 s each on 16 vCPUs (AMD EPYC).", "r²SCAN+rVV10 single point of a slab in our DFT code, 2 runs (160 atoms): 171 to 235 s each on 60 vCPUs (AMD EPYC, Intel Xeon).", "r²SCAN+rVV10 single point of a slab in our DFT code, 3 runs (60 to 100 atoms): 26 to 225 s each on 16 vCPUs (AMD EPYC, Intel Xeon)."]}